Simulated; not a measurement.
{"material": "amorphous Si₈₃Ta₉Y₈ oxide", "family": "silicate, aluminate and oxynitride glasses", "design": {"Al": 0, "Mg": 0, "Sr": 0, "La": 0, "Y": 8, "Sc": 0, "Ta": 9, "Ti": 0, "nitrogen": 0}, "nominal_atomic_percent": {"Si": 27.62, "Ta": 3.0, "Y": 2.66, "O": 66.72}, "method": "One small cell of this glass, which a learned potential quenched from the melt. r²SCAN in the DFT code relaxed the atoms without spin, in a cell whose volume the potential had set, and HSE06 was run on the result. A gap lies between a cell's highest filled and lowest empty levels at Γ, so tail and defect states count. The formation energy is from the elements' crystals and O₂ and N₂ molecules, with no correction. The quench is many orders of magnitude faster than any real melt's, and the glass has no hydrogen or pores, so a deposited film may be denser or lighter. This composition may crystallise or unmix when it is really melted.", "check_against_measurements": "None of these values has been checked against measurements.", "atoms_in_the_cell": {"O": 53, "Si": 22, "Ta": 3, "Y": 1}, "shows_crystalline_order": false, "formation_energy_ev_per_atom": -2.957, "r2scan_gap_ev": 4.779, "hse06_gap_ev": 5.979, "relaxation": {"converged": true, "steps": 10, "energy_change_ev": -0.113, "largest_force_left_ev_per_angstrom": 0.056}, "structure_from_the_learned_potential": {"cubic_cell_side_angstrom": 10.643, "positions_angstrom": {"O": [[4.864, 8.025, 10.141], [8.876, 7.955, 9.005], [1.614, 9.13, 10.086], [5.03, 0.228, 3.621], [9.573, 7.641, 0.88], [7.599, 4.421, 8.194], [2.177, 9.844, 5.485], [9.575, 6.008, 7.367], [0.17, 8.362, 7.227], [7.174, 7.04, 0.162], [3.837, 6.093, 3.712], [5.283, 0.68, 6.001], [10.153, 3.617, 8.328], [1.842, 4.528, 4.319], [5.092, 4.151, 7.194], [8.192, 8.139, 6.532], [6.395, 9.437, 1.156], [6.256, 5.178, 3.395], [4.525, 0.894, 8.471], [5.88, 8.833, 5.451], [2.022, 3.531, 1.041], [9.963, 2.761, 1.464], [8.196, 3.435, 3.269], [6.732, 2.105, 7.562], [1.222, 1.091, 0.81], [7.221, 4.023, 5.658], [8.765, 10.179, 0.41], [6.28, 0.847, 10.288], [9.195, 5.523, 9.943], [1.626, 7.202, 4.477], [3.754, 0.125, 0.297], [0.332, 9.494, 2.026], [7.552, 10.623, 4.769], [1.297, 1.111, 8.268], [5.79, 2.673, 4.015], [10.235, 9.622, 4.684], [3.602, 8.555, 7.872], [3.973, 6.016, 8.684], [3.958, 2.181, 2.224], [9.441, 1.075, 3.427], [3.308, 2.233, 4.707], [1.183, 2.264, 3.194], [4.387, 4.715, 1.514], [5.32, 7.174, 1.936], [7.55, 1.388, 1.722], [2.575, 3.875, 7.948], [6.683, 10.017, 7.723], [5.968, 7.447, 7.765], [3.143, 5.747, 6.215], [0.959, 2.616, 5.82], [8.549, 9.221, 2.81], [4.266, 2.676, 10.4], [2.642, 9.435, 2.672]], "Si": [[4.505, 1.784, 3.68], [5.942, 10.356, 4.87], [5.829, 0.758, 7.502], [2.603, 5.907, 4.705], [8.698, 7.027, 10.308], [6.676, 8.595, 6.878], [4.684, 1.127, 10.074], [9.117, 4.886, 8.446], [9.491, 9.142, 1.474], [8.778, 2.18, 2.443], [0.915, 2.456, 1.609], [6.639, 3.67, 7.137], [8.929, 10.285, 3.99], [4.561, 7.548, 8.618], [6.867, 3.85, 4.087], [1.85, 2.915, 4.487], [5.938, 7.952, 0.681], [9.428, 7.65, 7.488], [3.733, 4.957, 7.508], [7.244, 0.122, 0.733], [4.962, 5.777, 2.622], [3.657, 3.329, 1.115]], "Ta": [[1.076, 2.782, 7.678], [1.373, 9.06, 4.107], [2.077, 10.062, 0.908]], "Y": [[1.797, 9.579, 7.789]]}}, "structure_relaxed_by_dft": {"cubic_cell_side_angstrom": 10.643, "positions_angstrom": {"O": [[4.829, 8.035, 10.152], [8.851, 7.935, 9.001], [1.604, 9.185, 10.091], [5.033, 0.226, 3.625], [9.577, 7.644, 0.865], [7.607, 4.455, 8.164], [2.157, 9.843, 5.462], [9.597, 6.027, 7.377], [0.138, 8.406, 7.236], [7.155, 7.043, 0.157], [3.89, 6.092, 3.761], [5.307, 0.709, 5.991], [10.159, 3.634, 8.336], [1.901, 4.509, 4.296], [5.11, 4.15, 7.185], [8.177, 8.138, 6.53], [6.373, 9.44, 1.146], [6.311, 5.204, 3.375], [4.566, 0.939, 8.473], [5.839, 8.842, 5.481], [2.01, 3.552, 1.056], [9.961, 2.731, 1.479], [8.193, 3.403, 3.268], [6.781, 2.118, 7.544], [1.248, 1.117, 0.793], [7.224, 4.015, 5.635], [8.747, 10.162, 0.357], [6.306, 0.861, 10.289], [9.172, 5.515, 9.949], [1.635, 7.173, 4.489], [3.773, 0.121, 0.262], [0.329, 9.527, 1.966], [7.544, 10.584, 4.742], [1.307, 1.164, 8.274], [5.742, 2.722, 3.966], [10.217, 9.554, 4.644], [3.547, 8.531, 7.9], [3.989, 6.006, 8.706], [3.879, 2.137, 2.238], [9.452, 1.055, 3.451], [3.302, 2.199, 4.731], [1.187, 2.249, 3.2], [4.392, 4.675, 1.578], [5.294, 7.172, 1.938], [7.552, 1.342, 1.755], [2.609, 3.856, 7.966], [6.68, 10.034, 7.711], [5.952, 7.475, 7.792], [3.145, 5.733, 6.236], [0.959, 2.63, 5.822], [8.529, 9.247, 2.745], [4.27, 2.683, 10.428], [2.626, 9.386, 2.678]], "Si": [[4.488, 1.772, 3.686], [5.934, 10.348, 4.878], [5.863, 0.784, 7.499], [2.628, 5.901, 4.714], [8.687, 7.022, 10.314], [6.67, 8.6, 6.888], [4.709, 1.141, 10.082], [9.126, 4.906, 8.444], [9.493, 9.15, 1.435], [8.783, 2.142, 2.461], [0.916, 2.46, 1.616], [6.659, 3.68, 7.12], [8.927, 10.247, 3.963], [4.541, 7.552, 8.629], [6.869, 3.855, 4.067], [1.864, 2.906, 4.487], [5.926, 7.95, 0.683], [9.415, 7.665, 7.491], [3.755, 4.955, 7.519], [7.252, 0.105, 0.73], [4.983, 5.769, 2.639], [3.641, 3.314, 1.145]], "Ta": [[1.084, 2.823, 7.67], [1.369, 9.028, 4.099], [2.087, 10.081, 0.92]], "Y": [[1.768, 9.598, 7.801]]}}, "run_times": ["a learned potential's quench at 7 K/ps in LAMMPS, 4 melts to a run, 4 runs (400 to 402 atoms): 4,145 to 4,841 s each on 4 vCPUs (AMD EPYC).", "a learned potential's quench of 6 small cells in LAMMPS (78 atoms): 269 s on 4 vCPUs (AMD EPYC).", "r²SCAN relaxation, 6 runs (78 to 81 atoms): 43 to 87 s each on 16 vCPUs (AMD EPYC, Intel Xeon).", "r²SCAN single point, 6 runs (78 to 81 atoms): 6 to 11 s each on 16 vCPUs (AMD EPYC, Intel Xeon).", "HSE06 single point, 6 runs (78 to 81 atoms): 15 to 29 s each on 16 vCPUs (AMD EPYC, Intel Xeon)."]}